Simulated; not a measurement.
{"series": "Adsorption of acetone on metals with adsorbed O", "what_changes": "the metal, with its usual cover of O", "about": "These values are gathered from the members' own records, and the series may have further members that aren't given here. A pair of members is compared in the methods that have both. The methods disagree on it if two put it in opposite orders, each by more than any stated margin, and it's otherwise too close to tell if one is within that margin. Signs are counted likewise. A percentage is null where the mean size is within the margin. Agreement between methods doesn't show that they're right.", "quantities": [{"quantity": "adsorption energy, in eV", "methods_and_checks": ["Plane-wave PAW DFT, with one adsorbate in a periodic slab's cell. A learned potential proposed the poses, r²SCAN+rVV10 relaxed the best, and the other functionals took its lowest structure, which they relaxed again on metals and left as it was elsewhere, so another form may be lower in them. Each value is for the lowest structure found in which the adsorbate stays whole, counted from the clean slab and the free adsorbate, and is negative for binding. A member that reacted in every start, or in effect in its lowest structure, is missing. Reactions weren't searched for and no barrier was calculated, so a member with no remark on a lower product may be only metastable too. Members can also differ in their cell, as each one's coverage shows, and unlike surfaces in their slab's thickness and in how fully they're ended."], "members": [{"member": "Mo(110), with half a layer of O in threefold hollows (2×1)", "note": "0.9 per nm²; O bonded to the surface's Mo at 2.19 Å; its class is unchecked against measurements", "r²SCAN+rVV10": -1.33, "rev-vdW-DF2": -1.18, "vdW-DF2": -0.91}, {"member": "Ru(0001), with a quarter layer of O in hcp hollows (2×2)", "note": "1.0 per nm²; O bonded to the surface's Ru at 2.11 Å; its class is unchecked against measurements", "r²SCAN+rVV10": -1.26, "rev-vdW-DF2": -1.08, "vdW-DF2": -0.87}, {"member": "W(110), with half a layer of O in threefold hollows (2×1)", "note": "0.9 per nm²; O bonded to the surface's W at 2.19 Å; its class is unchecked against measurements", "r²SCAN+rVV10": -1.25, "rev-vdW-DF2": -1.1, "vdW-DF2": -0.79}, {"member": "Ir(111), with a quarter layer of O in fcc hollows (2×2)", "note": "1.0 per nm²; O bonded to the surface's Ir at 2.12 Å; its class is unchecked against measurements", "r²SCAN+rVV10": -1.15, "rev-vdW-DF2": -0.94, "vdW-DF2": -0.68}], "agreement": {"margin": 0.05, "all methods": {"on_each_member's_sign": {"agree": 4, "disagree": 0}, "on_each_pair's_order": {"agree": 4, "disagree": 0, "too_close_to_tell": 2}}, "rev-vdW-DF2 against r²SCAN+rVV10": {"on_each_member's_sign": {"agree": 4, "disagree": 0}, "on_each_pair's_order": {"agree": 5, "disagree": 0, "too_close_to_tell": 1}, "mean_difference": 0.172, "mean_absolute_difference_as_percent_of_the_mean_size": 13.8, "mean_absolute_difference_in_changes_between_members_as_percent_of_their_mean_size": 38.2}, "vdW-DF2 against r²SCAN+rVV10": {"on_each_member's_sign": {"agree": 4, "disagree": 0}, "on_each_pair's_order": {"agree": 4, "disagree": 0, "too_close_to_tell": 2}, "mean_difference": 0.435, "mean_absolute_difference_as_percent_of_the_mean_size": 34.9, "mean_absolute_difference_in_changes_between_members_as_percent_of_their_mean_size": 50.9}}}]}